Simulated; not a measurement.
{"property": "segregation of a dopant, solute or vacancy to a planar fault", "host": "GaN", "host_structure": "zinc-blende", "fault": "intrinsic stacking fault on (1 1 1)", "guest": "Cd on a site of Ga, at a charge of −1", "series": ["Guests on sites of Ga at the intrinsic stacking fault on (1 1 1) in zinc-blende GaN"], "definition": "A segregation energy is that of the cell with the guest at a site, less that with it at the reference, 10.1 Å from the fault's middle. A negative one means that the fault binds the guest. The cell has a uniform background of opposite charge, and no free carriers. The record is for this charge alone, which needn't be the stable one. The fault is polar: in r²SCAN an electron's potential energy steps by +0.177 eV across it, as the height rises towards the cation face. So a negative guest lies 0.177 eV higher anywhere above the fault, until free carriers screen the step. Its energies are shifted to count from the crystal on the other side, with the repeated cell's own field taken out. Every method takes r²SCAN's step, so they agree more than they otherwise would.", "method": "r²SCAN, with plane waves and PAW, in a fixed periodic cell of 192 sites, in which the faults lie 21 Å apart and the guest 11.0 Å from its images. The learned potential PET-MAD, which knows no charge, relaxed 24 starts, with the guest or its neighbours pushed off each site. r²SCAN relaxed every atom, from each ideal site, shaken and without symmetry. The plane waves faded out smoothly about a cutoff of 510 eV, with Gaussian smearing of 0.01 eV, and energies are taken to zero width. The k-mesh was 2×2×1, shifted off Γ. The DFT code's search for lower electronic states ran on each final structure, and included magnetic ones. HSE06 and PBEsol repeated the main sites as single points on r²SCAN's structures, at 480 and 480 eV. The structures were scaled by 1.000 for PBEsol, which brings the pure host to that functional's own volume. There is no spin–orbit coupling, and no vibration or temperature. Neighbours are listed out to 2.38 Å, or to 1.22 times the nearest one's distance if that is more.", "known_errors": "No segregation energy has been checked against a measurement. Wider or longer cells moved ten guests' energies by 0.003 eV (3%) on average, and at most by 0.019. A search with about three times the starts, and harder shakes, changed one of 32 cases drawn at random by over 0.01 eV: an interstitial H, by 0.08. None of those guests had a lone pair.", "segregation_energy_on_the_site_nearest_the_fault's_middle_eV": {"r2SCAN": 0.097, "HSE06": 0.108, "PBEsol": 0.102}, "agreement": "The methods agree on the sign. They span 0.011, or 11% of their mean size.", "lowest_site_near_the_fault": {"height_ang": -4.87, "segregation_energy_eV": {"r2SCAN": -0.01, "HSE06": -0.017, "PBEsol": -0.005}}, "sites": [{"height_ang": 0.32, "segregation_energy_eV": {"r2SCAN": 0.097, "HSE06": 0.108, "PBEsol": 0.102}, "r2SCAN": {"without_the_guest": {"stacking": "hexagonal", "neighbours_ang": "4 N at 1.947", "bader_charge_e": 1.67}, "neighbours_ang": "1 N at 2.173, 3 N at 2.179", "move_off_the_site_ang": 0.01, "bader_charge_e": 1.0, "gap_on_a_mesh_that_misses_the_band_edges_eV": 2.65}}, {"height_ang": -2.27, "segregation_energy_eV": {"r2SCAN": 0.019, "HSE06": 0.019, "PBEsol": 0.023}, "r2SCAN": {"without_the_guest": {"stacking": "hexagonal", "neighbours_ang": "4 N at 1.948", "bader_charge_e": 1.66}, "neighbours_ang": "3 N at 2.172, 1 N at 2.181", "move_off_the_site_ang": 0.0, "bader_charge_e": 0.99, "gap_on_a_mesh_that_misses_the_band_edges_eV": 2.7}}, {"height_ang": 2.92, "segregation_energy_eV": {"r2SCAN": 0.159}, "r2SCAN": {"without_the_guest": {"stacking": "cubic", "neighbours_ang": "4 N at 1.947", "bader_charge_e": 1.66}, "neighbours_ang": "4 N at 2.178", "move_off_the_site_ang": 0.02, "bader_charge_e": 1.0, "gap_on_a_mesh_that_misses_the_band_edges_eV": 2.59}}, {"height_ang": -4.87, "segregation_energy_eV": {"r2SCAN": -0.01, "HSE06": -0.017, "PBEsol": -0.005}, "r2SCAN": {"without_the_guest": {"stacking": "cubic", "neighbours_ang": "4 N at 1.948", "bader_charge_e": 1.66}, "neighbours_ang": "3 N at 2.172, 1 N at 2.183", "move_off_the_site_ang": 0.01, "bader_charge_e": 0.99, "gap_on_a_mesh_that_misses_the_band_edges_eV": 2.73}}, {"height_ang": 8.11, "segregation_energy_eV": {"r2SCAN": 0.178}, "r2SCAN": {"without_the_guest": {"stacking": "cubic", "neighbours_ang": "4 N at 1.948", "bader_charge_e": 1.66}, "neighbours_ang": "3 N at 2.172, 1 N at 2.180", "move_off_the_site_ang": 0.01, "bader_charge_e": 0.99, "gap_on_a_mesh_that_misses_the_band_edges_eV": 2.64}}, {"height_ang": -10.06, "role": "the reference", "stands_at_eV": 0.0, "r2SCAN": {"without_the_guest": {"stacking": "cubic", "neighbours_ang": "4 N at 1.948", "bader_charge_e": 1.66}, "neighbours_ang": "3 N at 2.172, 1 N at 2.180", "move_off_the_site_ang": 0.01, "bader_charge_e": 0.99, "gap_on_a_mesh_that_misses_the_band_edges_eV": 2.7}}], "clean_fault_r2SCAN": {"energy_mJ_per_m2": -52.3, "expansion_along_the_normal_ang": -0.007, "volume_for_each_site_ang3": 11.38}, "perfect_crystal_r2SCAN": {"space_group": "F-43m (216)", "unstrained_cell_to_which_the_indices_refer": {"a_ang": 4.499, "b_ang": 4.499, "c_ang": 4.499, "alpha": 90.0, "beta": 90.0, "gamma": 90.0}, "bulk_modulus_at_fixed_shape_and_sites_GPa": 196, "unstrained_gap_eV": 2.18}, "structures_r2SCAN": {"about": "The atoms are those nearest the guest, in Å from it, with z along the fault's normal.", "cell_ang": [[9.543, -5.51, 0.0], [0.0, 11.019, 0.0], [0.0, 0.0, 20.771]], "at_a_height_of_0.32_ang": ["Cd 0.000 0.000 0.000", "N 0.000 0.000 2.173", "N -1.776 -1.025 -0.738", "N 0.000 2.051 -0.738", "N 1.776 -1.025 -0.737", "Ga -1.596 -0.922 2.616", "Ga 0.000 1.843 2.616", "Ga 1.596 -0.922 2.616", "Ga 1.589 2.783 -0.020", "Ga -1.589 2.783 -0.020", "Ga 3.204 -0.016 -0.020", "Ga -1.616 -2.767 -0.020", "Ga 1.616 -2.767 -0.020", "Ga -3.205 -0.016 -0.020", "Ga -1.613 -0.932 -2.620", "Ga 0.000 1.863 -2.620", "Ga 1.613 -0.932 -2.620", "N 0.000 0.000 -3.249"], "at_the_reference": ["Cd 0.000 0.000 0.000", "N 1.771 1.023 -0.731", "N 0.000 -2.045 -0.731", "N -1.771 1.023 -0.731", "N 0.000 0.000 2.180", "Ga 1.614 2.769 -0.015", "Ga 3.205 0.013 -0.015", "Ga -1.595 -0.921 2.623", "Ga -1.591 -2.782 -0.015", "Ga 1.595 -0.921 2.623", "Ga 1.591 -2.782 -0.015", "Ga -3.205 0.013 -0.015", "Ga 0.000 1.842 2.623", "Ga -1.614 2.769 -0.015", "Ga 1.614 0.932 -2.618", "Ga 0.000 -1.864 -2.618", "Ga -1.614 0.932 -2.618"]}, "run_times": ["r²SCAN relaxation of the perfect crystal, in the DFT code (2 atoms): 8 s on 8 vCPUs (AMD EPYC).", "r²SCAN relaxation of a fault, with single points of it and of the perfect crystal, in the DFT code, 2 runs (16 to 34 atoms): 32 to 112 s each on 16 vCPUs (AMD EPYC).", "a search of a guest's sites and forms on the learned potential PET-MAD (192 atoms): 133 s on 16 vCPUs (AMD EPYC).", "r²SCAN runs of the wide cell without a guest, in the DFT code, 2 runs (192 atoms): 19 to 72 s each on 16 vCPUs (AMD EPYC, Intel Xeon).", "r²SCAN relaxation and single point of a guest at one site, in the DFT code, 6 runs (192 atoms): 245 to 673 s each on 16 vCPUs (AMD EPYC, Intel Xeon).", "HSE06 single points on r²SCAN's structures, in the DFT code (192 atoms): 70 s on one H100.", "PBEsol search for the perfect crystal's volume, in the DFT code (2 atoms): 4 s on 8 vCPUs (AMD EPYC).", "PBEsol single points on r²SCAN's structures, in the DFT code, 4 runs (192 atoms): 186 to 249 s each on 16 vCPUs (AMD EPYC 9755)."]}